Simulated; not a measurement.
{"formula": "BaMg3(P2O7)2", "space_group": "P2_1/c", "property": "phonon spectrum", "method": {"name": "harmonic phonons by finite displacements in r²SCAN", "program": "The DFT code for the forces and phonopy 4.13 for the interpolation, with our own scripts for the force constants and sums", "known_error": "In our tests of r²SCAN on insulators without moments, the highest optical frequency at Γ, without any longitudinal shift, was typically 1.3% from the measured one (91 crystals) and the entropy at 298 K 1.2% (62), with nine in ten within about 6 and 4%, but one soft polar mode was 30% too low."}, "notes": ["The force constants are from frozen waves at 8 distinct wavevectors, on a superlattice that is at least 15 Å across.", "The LO–TO splitting is from Born charges and ε∞ found by perturbation theory with r²SCAN.", "The optical frequencies at Γ are without the shift of the longitudinal modes.", "The sums over the modes are given whether or not the crystal survives to each temperature, and leave out anharmonicity and thermal expansion.", "An instability between the calculated wavevectors could be missed, as could a weak one to a uniform strain.", "The Debye temperature is that of a Debye spectrum with the same mean frequency, and can lie far from the usual one, which rests on the sound waves.", "The dispersion's lines are in the reciprocal axes of the conventional cell, and run from Γ up to the wave that doubles the primitive cell. A point with * is interpolated, which is least sure for the lowest branches, and can make a real mode imaginary. At ζ = 0 the longitudinal modes have their shift for that direction. Only the lowest and the highest modes are listed, and … stands for the rest.", "Wavevectors q are in the reciprocal axes of the conventional cell.", "The remaining notes are on the crystal's structure and ground state.", "The gap in r²SCAN is typically 20 to 30% too narrow, by our tests."], "values": {"has_imaginary_modes": false, "highest_frequency_cm-1": 1247, "optical_frequencies_at_gamma_cm-1": [68, 74, 92, 93, 101, 111, 119, 128, 140, 144, 151, 151, 157, 160, 162, 169, 175, 181, 186, 188, 194, 201, 208, 209, 210, 218, 222, 223, 223, 234, 235, 239, 239, 246, 251, 251, 259, 261, 267, 268, 269, 279, 282, 289, 294, 298, 300, 309, 311, 325, 327, 332, 340, 342, 345, 358, 362, 364, 366, 367, 370, 381, 381, 390, 404, 404, 412, 414, 426, 454, 463, 477, 479, 481, 484, 495, 501, 521, 522, 523, 523, 538, 539, 543, 543, 560, 563, 570, 574, 585, 586, 588, 592, 614, 622, 632, 635, 736, 743, 744, 746, 923, 925, 931, 938, 987, 989, 1005, 1011, 1026, 1031, 1042, 1048, 1067, 1068, 1079, 1081, 1103, 1103, 1114, 1145, 1151, 1158, 1159, 1159, 1173, 1185, 1187, 1233], "highest_longitudinal_frequency_at_gamma_cm-1": 1247, "frequencies_at_zone_boundary_cm-1": {"q = (0, 0, 1/2)": [60, 60, 62, 62, 95, 95, 99, 99, 123, 123, 135, 135, 143, 143, 151, 151, 162, 162, 168, 168, 173, 173, 181, 181, 207, 207, 212, 212, 218, 218, 223, 223, 231, 231, 242, 242, 252, 252, 255, 255, 259, 259, 265, 265, 281, 281, 293, 293, 306, 306, 311, 311, 325, 325, 337, 337, 350, 350, 364, 364, 366, 366, 387, 387, 388, 388, 399, 399, 408, 408, 424, 424, 459, 459, 479, 479, 484, 484, 495, 495, 520, 520, 525, 525, 538, 538, 549, 549, 559, 559, 580, 580, 587, 587, 588, 588, 618, 618, 634, 634, 738, 738, 748, 748, 919, 919, 941, 941, 996, 996, 1008, 1008, 1032, 1032, 1039, 1039, 1070, 1070, 1081, 1081, 1107, 1107, 1141, 1141, 1156, 1156, 1161, 1161, 1179, 1179, 1235, 1235], "q = (0, 1/2, 0)": [63, 63, 70, 70, 84, 84, 90, 90, 119, 119, 137, 137, 139, 139, 158, 158, 159, 159, 175, 175, 179, 179, 196, 196, 204, 204, 211, 211, 218, 218, 227, 227, 232, 232, 241, 241, 245, 245, 254, 254, 261, 261, 268, 268, 280, 280, 295, 295, 309, 309, 322, 322, 325, 325, 329, 329, 346, 346, 349, 349, 367, 367, 373, 373, 382, 382, 398, 398, 411, 411, 422, 422, 464, 464, 470, 470, 490, 490, 493, 493, 520, 520, 525, 525, 541, 541, 545, 545, 570, 570, 573, 573, 586, 586, 594, 594, 627, 627, 633, 633, 739, 739, 748, 748, 923, 923, 947, 947, 988, 988, 1008, 1008, 1031, 1031, 1045, 1045, 1072, 1072, 1078, 1078, 1102, 1102, 1137, 1137, 1159, 1159, 1166, 1166, 1182, 1182, 1223, 1223], "q = (0, 1/2, 1/2)": [66, 66, 76, 76, 101, 101, 107, 107, 119, 119, 121, 121, 143, 143, 151, 151, 159, 159, 179, 179, 180, 180, 193, 193, 193, 193, 205, 205, 213, 213, 224, 224, 230, 230, 235, 235, 252, 252, 254, 254, 267, 267, 271, 271, 287, 287, 294, 294, 305, 305, 310, 310, 331, 331, 338, 338, 347, 347, 362, 362, 366, 366, 368, 368, 391, 391, 394, 394, 410, 410, 419, 419, 462, 462, 468, 468, 490, 490, 490, 490, 517, 517, 526, 526, 543, 543, 548, 548, 565, 565, 577, 577, 588, 588, 589, 589, 628, 628, 629, 629, 738, 738, 747, 747, 923, 923, 940, 940, 996, 996, 1008, 1008, 1034, 1034, 1037, 1037, 1074, 1074, 1080, 1080, 1102, 1102, 1141, 1141, 1157, 1157, 1169, 1169, 1176, 1176, 1225, 1225], "q = (1/2, 1/2, 0)": [68, 68, 77, 77, 100, 100, 108, 108, 125, 125, 133, 133, 140, 140, 162, 162, 167, 167, 171, 171, 182, 182, 186, 186, 199, 199, 202, 202, 219, 219, 224, 224, 232, 232, 240, 240, 248, 248, 253, 253, 262, 262, 270, 270, 283, 283, 292, 292, 296, 296, 311, 311, 324, 324, 333, 333, 341, 341, 348, 348, 374, 374, 376, 376, 394, 394, 397, 397, 409, 409, 435, 435, 460, 460, 472, 472, 487, 487, 493, 493, 517, 517, 526, 526, 538, 538, 547, 547, 562, 562, 573, 573, 583, 583, 595, 595, 629, 629, 630, 630, 739, 739, 750, 750, 927, 927, 944, 944, 999, 999, 1008, 1008, 1031, 1031, 1044, 1044, 1074, 1074, 1083, 1083, 1101, 1101, 1130, 1130, 1151, 1151, 1162, 1162, 1192, 1192, 1218, 1218], "q = (1/2, 1/2, 1/2)": [68, 68, 83, 83, 91, 91, 105, 105, 118, 118, 127, 127, 145, 145, 154, 154, 160, 160, 177, 177, 184, 184, 194, 194, 196, 196, 210, 210, 226, 226, 230, 230, 238, 238, 244, 244, 247, 247, 248, 248, 250, 250, 265, 265, 281, 281, 293, 293, 309, 309, 311, 311, 325, 325, 328, 328, 333, 333, 360, 360, 367, 367, 378, 378, 388, 388, 400, 400, 408, 408, 427, 427, 459, 459, 471, 471, 485, 485, 491, 491, 525, 525, 526, 526, 536, 536, 552, 552, 566, 566, 566, 566, 591, 591, 592, 592, 629, 629, 631, 631, 742, 742, 748, 748, 923, 923, 951, 951, 990, 990, 1007, 1007, 1033, 1033, 1038, 1038, 1076, 1076, 1078, 1078, 1100, 1100, 1136, 1136, 1154, 1154, 1161, 1161, 1190, 1190, 1222, 1222], "q = (1/2, 0, 1/2)": [68, 68, 74, 74, 105, 105, 108, 108, 116, 116, 127, 127, 134, 134, 144, 144, 162, 162, 168, 168, 173, 173, 189, 189, 203, 203, 218, 218, 228, 228, 235, 235, 238, 238, 243, 243, 248, 248, 254, 254, 259, 259, 272, 272, 278, 278, 289, 289, 291, 291, 307, 307, 321, 321, 331, 331, 351, 351, 355, 355, 360, 360, 382, 382, 392, 392, 399, 399, 406, 406, 425, 425, 457, 457, 477, 477, 481, 481, 495, 495, 522, 522, 525, 525, 535, 535, 554, 554, 568, 568, 570, 570, 590, 590, 608, 608, 617, 617, 635, 635, 734, 734, 752, 752, 922, 922, 956, 956, 990, 990, 1009, 1009, 1031, 1031, 1040, 1040, 1067, 1067, 1087, 1087, 1103, 1103, 1135, 1135, 1146, 1146, 1164, 1164, 1190, 1190, 1223, 1223], "q = (1/2, 0, 0)": [72, 73, 74, 83, 87, 87, 104, 112, 118, 122, 124, 127, 141, 146, 147, 156, 166, 168, 174, 175, 183, 184, 185, 195, 202, 202, 205, 206, 211, 214, 227, 231, 232, 233, 236, 240, 246, 252, 254, 261, 261, 263, 267, 270, 274, 279, 288, 294, 300, 302, 304, 306, 319, 326, 330, 338, 340, 341, 353, 365, 372, 375, 375, 381, 384, 391, 395, 407, 408, 415, 417, 429, 455, 461, 474, 477, 478, 487, 494, 503, 512, 522, 524, 528, 539, 541, 543, 548, 564, 564, 574, 579, 583, 591, 595, 616, 618, 620, 631, 636, 734, 734, 747, 755, 926, 928, 936, 954, 995, 1004, 1007, 1016, 1033, 1036, 1044, 1045, 1066, 1070, 1082, 1096, 1102, 1109, 1113, 1138, 1142, 1156, 1159, 1177, 1180, 1183, 1207, 1230]}, "dispersion_cm-1": {"(ζ, 0, 0)": {"ζ = 0": [0, 0, 0, 68, 74, 93, 97, 101, 112, 119, 128, 140, 146, 151, 151, 157, 160, "…", 1173, 1174, 1185, 1205, 1233], "ζ = 1/4*": [46, 46, 71, 73, 76, 91, 101, 106, 113, 125, 126, 137, 141, 145, 151, "…", 1168, 1175, 1191, 1206, 1230], "ζ = 1/2": [72, 73, 74, 83, 87, 87, 104, 112, 118, 122, 124, 127, 141, 146, 147, "…", 1177, 1180, 1183, 1207, 1230]}, "(0, ζ, 0)": {"ζ = 0": [0, 0, 0, 68, 74, 92, 101, 105, 111, 119, 130, 140, 144, 151, 152, 157, 160, "…", 1162, 1173, 1187, 1222, 1233], "ζ = 1/4*": [39, 41, 62, 70, 74, 88, 91, 96, 116, 117, 138, 139, 142, 147, 152, "…", 1167, 1168, 1188, 1222, 1228], "ζ = 1/2": [63, 63, 70, 70, 84, 84, 90, 90, 119, 119, 137, 137, 139, 139, 158, 158, 159, 159, 175, 175, 179, 179, 196, 196, 204, 204, 211, 211, 218, 218, "…", 1137, 1137, 1159, 1159, 1166, 1166, 1182, 1182, 1223, 1223]}, "(0, 0, ζ)": {"ζ = 0": [0, 0, 0, 68, 74, 93, 98, 101, 111, 119, 128, 140, 144, 151, 151, 157, 160, "…", 1168, 1173, 1185, 1233, 1237], "ζ = 1/4*": [35, 37, 67, 68, 72, 95, 97, 103, 108, 127, 132, 134, 136, 145, 148, "…", 1168, 1172, 1184, 1233, 1236], "ζ = 1/2": [60, 60, 62, 62, 95, 95, 99, 99, 123, 123, 135, 135, 143, 143, 151, 151, 162, 162, 168, 168, 173, 173, 181, 181, 207, 207, 212, 212, 218, 218, "…", 1141, 1141, 1156, 1156, 1161, 1161, 1179, 1179, 1235, 1235]}}, "density_of_states": {"bin_width_cm-1": 100, "percent_of_modes": [5, 14, 18, 14, 9, 12, 3, 3, 0, 4, 8, 8, 2]}, "mean_frequency_cm-1": 500, "mean_frequency_by_element_cm-1": {"Ba": 102, "Mg": 303, "P": 649, "O": 529}, "debye_temperature_of_the_mean_frequency_K": 960, "widest_gap_cm-1": 164, "branch_groups": [{"branches": 72, "range_cm-1": [0, 442], "kinetic_energy_percent": {"O": 56, "Mg": 24, "P": 12}}, {"branches": 8, "range_cm-1": [453, 504], "kinetic_energy_percent": {"O": 90}}, {"branches": 4, "range_cm-1": [512, 528], "kinetic_energy_percent": {"O": 76, "P": 21}}, {"branches": 16, "range_cm-1": [534, 644], "kinetic_energy_percent": {"O": 74, "P": 22}}, {"branches": 4, "range_cm-1": [732, 755], "kinetic_energy_percent": {"O": 50, "P": 49}}, {"branches": 4, "range_cm-1": [919, 975], "kinetic_energy_percent": {"O": 79, "P": 21}}, {"branches": 4, "range_cm-1": [987, 1019], "kinetic_energy_percent": {"O": 87, "P": 13}}, {"branches": 4, "range_cm-1": [1026, 1048], "kinetic_energy_percent": {"O": 84, "P": 16}}, {"branches": 16, "range_cm-1": [1065, 1247], "kinetic_energy_percent": {"O": 58, "P": 41}}], "zero_point_energy_meV_per_atom": 93.1, "vibrational_free_energy_meV_per_atom": {"50 K": 93, "100 K": 92, "200 K": 85, "298 K": 72, "600 K": 2, "1000 K": -143}, "vibrational_entropy_J_per_K_mol_atoms": {"50 K": 0.8, "100 K": 3.4, "200 K": 9.7, "298 K": 15.4, "600 K": 28.7, "1000 K": 40.2}, "isochoric_heat_capacity_J_per_K_mol_atoms": {"50 K": 2.0, "100 K": 6.0, "200 K": 12.3, "298 K": 16.1, "600 K": 21.5, "1000 K": 23.5}, "isochoric_specific_heat_at_298_K_J_per_g_K": 0.636, "mean_on_site_force_constant_N_per_m": {"Ba": 108, "Mg": 148, "P": 1041, "O": 367}, "rms_displacement_along_one_axis_at_298_K_Å": {"Ba": 0.088, "Mg": 0.079, "P": 0.066, "O": 0.086}, "rms_displacement_along_one_axis_at_0_K_Å": {"Ba": 0.037, "Mg": 0.052, "P": 0.04, "O": 0.056}, "rms_displacement_by_axis_at_298_K_Å": {"Ba": {"a": 0.078, "b": 0.098, "c": 0.079}, "Mg": {"a": 0.077, "b": 0.082, "c": 0.077}, "P": {"a": 0.065, "b": 0.071, "c": 0.062}, "O": {"a": 0.085, "b": 0.089, "c": 0.084}}}, "structure": {"cell": {"a": 7.595, "b": 7.795, "c": 9.628, "beta": 112.9}, "sites": [["Ba", "2a", 0, 0, 0], ["Mg", "2b", 0.5, 0, 0], ["Mg", "4e", 0.3173, 0.1233, 0.4734], ["P", "4e", 0.1107, 0.0511, 0.6984], ["P", "4e", 0.3968, 0.7023, 0.1955], ["O", "4e", 0.091, 0.5145, 0.814], ["O", "4e", 0.1332, 0.1686, 0.5823], ["O", "4e", 0.1882, 0.635, 0.1763], ["O", "4e", 0.2374, 0.1121, 0.8595], ["O", "4e", 0.3601, 0.6274, 0.615], ["O", "4e", 0.4764, 0.5748, 0.1145], ["O", "4e", 0.4961, 0.2069, 0.1343]], "relaxed_in": "r²SCAN", "starting_structure": "a guess, made by putting other elements into another crystal's structure, and relaxing or resizing it with learned potentials"}, "ground_state": {"method": "r²SCAN", "program": "dft", "energy_above_hull_meV_per_atom": 0, "magnetic_order": "none"}, "notes_on_the_results": {"notes": ["The zone's boundary is listed only where a wave doubles the cell. The softest mode there has 56% of its kinetic energy on Ba, 24% on O and 13% on P, and moves the atoms mostly along b. Ba moves furthest."]}, "run_times": {"this_property": ["r²SCAN single point, 309 runs: from 9 s (44 atoms, 32 k-points) to 72 s (88 atoms, 16 k-points) on 16 vCPUs, summing to 2.3 h.", "r²SCAN DFPT permittivity and Born charges with their ground state (44 atoms, 3×3×3 k-mesh, further k-points of its own for the field's response): 27 s on 16 vCPUs (AMD EPYC).", "phonopy, phonon spectrum and thermal properties from given force constants (44 atoms): 15 s on 4 vCPUs (AMD EPYC).", "phonopy, phonon density of states from given force constants (44 atoms): 6 s on 4 vCPUs (AMD EPYC).", "phonopy, phonon dispersion from given force constants (44 atoms): 2 s on 4 vCPUs (AMD EPYC).", "Together these used 37 vCPU-hours."]}}